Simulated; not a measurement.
{"formula": "RbZn4Sb3O12", "space_group": "R3", "property": "effective masses", "method": {"name": "r²SCAN without spin–orbit coupling or phonons, as the bare bands' conductivity masses, averaged over each edge's carriers at 300 K", "program": "The DFT code and BoltzTraP2 26.3.1", "known_error": "We have no test on bands as narrow as its holes', whose masses depend strongly on the functional, and whose real carriers often hop as small polarons, while in our tests the electrons' masses of 12 semiconductors were 8% off HSE06's."}, "notes": ["A carrier's mass is the harmonic mean over directions.", "The distance to the next band is the least at one k-point, among the states within 0.1 eV of the edge.", "Coordinates of k are in the reciprocal axes of the conventional cell.", "The remaining notes are on the crystal's structure and ground state.", "The gap of an oxide of Zn, Cd, In or tetravalent Sn in r²SCAN is often half the real one."], "structure": {"cell": {"a": 10.936, "c": 7.319}, "sites": [["Rb", "3a", 0, 0, -0.0033], ["Zn", "3a", 0, 0, 0.4811], ["Zn", "9b", 0.1163, 0.3645, 0.8875], ["Sb", "9b", 0.0171, 0.5723, 0.1332], ["O", "9b", 0.0164, 0.6084, 0.636], ["O", "9b", 0.0553, 0.1816, 0.3333], ["O", "9b", 0.1235, 0.3862, 0.6205], ["O", "9b", 0.1791, 0.6942, 0.3024]], "relaxed_in": "r²SCAN", "starting_structure": "a guess, made by putting other elements into another crystal's structure, and relaxing or resizing it with learned potentials"}, "values": {"electron_mass_mₑ": 0.29, "electron_density_of_states_mass_mₑ": 0.28, "effective_density_of_conduction_states_at_300_K_per_cm3": 3.8e+18, "conduction_bottom_at": "Γ", "distance_to_the_next_conduction_band_eV": 2.89, "hole_mass_mₑ": 8.1, "hole_masses_by_direction_mₑ": {"in the ab plane": 6.4, "along c": 17}, "hole_density_of_states_mass_mₑ": 18, "effective_density_of_valence_states_at_300_K_per_cm3": 2e+21, "valence_top_at": "zone-boundary point k = (0.5, 0.5, 0)", "distance_to_the_next_valence_band_eV": 0.0}, "ground_state": {"method": "r²SCAN", "program": "dft", "energy_above_hull_meV_per_atom": 0, "magnetic_order": "none"}, "run_times": {"this_property": ["r²SCAN single point with band energies, 6 runs (20 atoms, 54 k-points): from 16 s (bands at 40 k-points) to 72 s (bands at 320 k-points) on 16 vCPUs (Intel Xeon), summing to 4.7 min.", "r²SCAN single point with band energies (20 atoms, 54 k-points, bands at 1 k-point): 27 s on 4 vCPUs (Intel Xeon).", "BoltzTraP2, band interpolation and Boltzmann transport (20 atoms, 7 bands, 629 irreducible k-points): 22 s on 4 vCPUs (Intel Xeon).", "Together these used 78 vCPU-minutes."]}}